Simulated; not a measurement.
{"series": "Adsorption of AlCl3 on fluorinated crystalline oxides", "what_changes": "the oxide", "about": "These values are gathered from the members' own records, and the series may have further members that aren't given here. A pair of members is compared in the methods that have both. The methods disagree on it if two put it in opposite orders, each by more than any stated margin, and it's otherwise too close to tell if one is within that margin. Signs are counted likewise. A percentage is null where the mean size is within the margin. Agreement between methods doesn't show that they're right.", "quantities": [{"quantity": "adsorption energy, in eV", "methods_and_checks": ["Plane-wave PAW DFT, with one adsorbate in a periodic slab's cell. A learned potential proposed the poses, r²SCAN+rVV10 relaxed the best, and the other functionals took its lowest structure, which they relaxed again on metals and left as it was elsewhere, so another form may be lower in them. Each value is for the lowest structure found in which the adsorbate stays whole, counted from the clean slab and the free adsorbate, and is negative for binding. A member that reacted in every start, or in effect in its lowest structure, is missing. Reactions weren't searched for and no barrier was calculated, so a member with no remark on a lower product may be only metastable too. Members can also differ in their cell, as each one's coverage shows, and unlike surfaces in their slab's thickness and in how fully they're ended."], "members": [{"member": "fluorinated MgO(111), with 13.1 bridging F per nm²", "note": "1.1 per nm²; Al bonded to the surface's F at 2.03 Å; counted from the monomer, though its vapour can be largely dimers; its class is unchecked against measurements", "r²SCAN+rVV10": -0.62, "rev-vdW-DF2": -0.42, "RPBE-D3": -0.57, "HSE06-D3": -0.84, "ωB97M-V": -0.62}, {"member": "fluorinated α-Al₂O₃(0001), with 15.3 bridging F per nm²", "note": "0.7 per nm²; no bond to the surface; counted from the monomer, though its vapour can be largely dimers; its class is unchecked against measurements", "r²SCAN+rVV10": -0.41, "rev-vdW-DF2": -0.31, "RPBE-D3": -0.31, "HSE06-D3": -0.53, "ωB97M-V": -0.44}, {"member": "α-cristobalite SiO₂(101) with 4.9 F per nm²", "note": "0.6 per nm²; Al bonded to the surface's F at 1.98 Å; counted from the monomer, though its vapour can be largely dimers; its class is unchecked against measurements", "r²SCAN+rVV10": -0.73, "rev-vdW-DF2": -0.55, "RPBE-D3": -0.49, "HSE06-D3": -0.75, "ωB97M-V": -0.73}, {"member": "fluorinated anatase TiO₂(101), with 5.2 terminal F and 5.2 bridging F per nm²", "note": "0.9 per nm²; Al bonded to the surface's F at 1.85 Å; counted from the monomer, though its vapour can be largely dimers; its class is unchecked against measurements", "r²SCAN+rVV10": -1.0, "rev-vdW-DF2": -0.76, "RPBE-D3": -0.77, "HSE06-D3": -1.07, "ωB97M-V": -0.97}, {"member": "fluorinated wurtzite ZnO(10-10), with 11.9 F per nm²", "note": "0.7 per nm²; Al bonded to the surface's O at 1.74 Å, with 2 Zn–F and 1 Zn–O bonds of the slab opened; counted from a metastable form of the clean slab; counted from the monomer, though its vapour can be largely dimers; the search also met a lower product of a reaction, at -3.04 eV in r²SCAN+rVV10; its class is unchecked against measurements", "r²SCAN+rVV10": -2.4, "rev-vdW-DF2": -1.62, "RPBE-D3": -1.13, "HSE06-D3": -2.15, "ωB97M-V": -2.3}, {"member": "fluorinated β-Ga₂O₃(010), with 2.9 terminal F and 8.7 bridging F per nm²", "note": "0.7 per nm²; Al bonded to the surface's F at 1.74 Å; counted from a metastable form of the clean slab; counted from the monomer, though its vapour can be largely dimers; its class is unchecked against measurements", "r²SCAN+rVV10": -2.55, "rev-vdW-DF2": -2.16, "RPBE-D3": -1.82, "HSE06-D3": -2.47, "ωB97M-V": -2.47}, {"member": "fluorinated rutile GeO₂(110), with 5.6 terminal F and 5.6 bridging F per nm²", "note": "0.9 per nm²; Al bonded to the surface's F at 1.90 Å; counted from the monomer, though its vapour can be largely dimers; the search also met a lower product of a reaction, at -1.06 eV in r²SCAN+rVV10; its class is unchecked against measurements; its own record has a doubt", "r²SCAN+rVV10": -0.98, "rev-vdW-DF2": -0.79, "RPBE-D3": -0.7, "HSE06-D3": -1.0}, {"member": "fluorinated bixbyite Y₂O₃(111), with 3.1 bridging F per nm²", "note": "0.5 per nm²; Al bonded to the surface's O at 1.74 Å; counted from the monomer, though its vapour can be largely dimers; its class is unchecked against measurements", "r²SCAN+rVV10": -3.61, "rev-vdW-DF2": -3.18, "RPBE-D3": -2.97, "HSE06-D3": -3.81, "ωB97M-V": -3.66}, {"member": "fluorinated monoclinic ZrO₂(-111), with 18.0 F per nm²", "note": "0.8 per nm²; Cl bonded to the surface's Zr at 2.72 Å, with 2 Zr–O and 1 Zr–F bonds of the slab opened; counted from a metastable form of the clean slab; counted from the monomer, though its vapour can be largely dimers; its class is unchecked against measurements", "r²SCAN+rVV10": -1.48, "rev-vdW-DF2": -1.12, "RPBE-D3": -0.84, "HSE06-D3": -1.5, "ωB97M-V": -1.52}, {"member": "fluorinated bixbyite In₂O₃(111), with 3.4 bridging F per nm²", "note": "0.6 per nm²; Al bonded to the surface's F at 1.71 Å, with 1 In–F bond of the slab opened; counted from the monomer, though its vapour can be largely dimers; its class is unchecked against measurements", "r²SCAN+rVV10": -2.86, "rev-vdW-DF2": -2.4, "RPBE-D3": -2.15, "HSE06-D3": -2.98, "ωB97M-V": -2.83}, {"member": "fluorinated rutile SnO₂(110), with 4.7 terminal F and 4.7 bridging F per nm²", "note": "0.8 per nm²; Al bonded to the surface's F at 1.84 Å; counted from the monomer, though its vapour can be largely dimers; the search also met a lower product of a reaction, at -1.91 eV in r²SCAN+rVV10; its class is unchecked against measurements; its own record has a doubt", "r²SCAN+rVV10": -1.31, "rev-vdW-DF2": -1.12, "RPBE-D3": -0.99, "HSE06-D3": -1.32}, {"member": "fluorinated hexagonal La₂O₃(0001), with 15.0 F per nm²", "note": "0.8 per nm²; Cl bonded to the surface's La at 3.09 Å, with 5 La–O and 5 La–F bonds of the slab opened; counted from a metastable form of the clean slab; counted from the monomer, though its vapour can be largely dimers; its class is unchecked against measurements", "r²SCAN+rVV10": -2.59, "rev-vdW-DF2": -2.1, "RPBE-D3": -1.87, "HSE06-D3": -2.66, "ωB97M-V": -2.49}, {"member": "fluorinated monoclinic HfO₂(-111), with 18.3 F per nm²", "note": "0.8 per nm²; Cl bonded to the surface's Hf at 2.58 Å, with 2 Hf–O and 2 Hf–F bonds of the slab opened; counted from a metastable form of the clean slab; counted from the monomer, though its vapour can be largely dimers; its class is unchecked against measurements", "r²SCAN+rVV10": -1.54, "rev-vdW-DF2": -1.32, "RPBE-D3": -1.22, "HSE06-D3": -1.62, "ωB97M-V": -1.67}], "agreement": {"margin": 0.05, "all methods": {"on_each_member's_sign": {"agree": 13, "disagree": 0}, "on_each_pair's_order": {"agree": 73, "disagree": 4, "too_close_to_tell": 1}}, "rev-vdW-DF2 against r²SCAN+rVV10": {"on_each_member's_sign": {"agree": 13, "disagree": 0}, "on_each_pair's_order": {"agree": 75, "disagree": 0, "too_close_to_tell": 3}, "mean_difference": 0.325, "mean_absolute_difference_as_percent_of_the_mean_size": 19.2, "mean_absolute_difference_in_changes_between_members_as_percent_of_their_mean_size": 17.4}, "RPBE-D3 against r²SCAN+rVV10": {"on_each_member's_sign": {"agree": 13, "disagree": 0}, "on_each_pair's_order": {"agree": 73, "disagree": 3, "too_close_to_tell": 2}, "mean_difference": 0.481, "mean_absolute_difference_as_percent_of_the_mean_size": 28.3, "mean_absolute_difference_in_changes_between_members_as_percent_of_their_mean_size": 32.6}, "HSE06-D3 against r²SCAN+rVV10": {"on_each_member's_sign": {"agree": 13, "disagree": 0}, "on_each_pair's_order": {"agree": 75, "disagree": 1, "too_close_to_tell": 2}, "mean_difference": -0.0477, "mean_absolute_difference_as_percent_of_the_mean_size": 5.8, "mean_absolute_difference_in_changes_between_members_as_percent_of_their_mean_size": 11.3}, "ωB97M-V against r²SCAN+rVV10": {"on_each_member's_sign": {"agree": 11, "disagree": 0}, "on_each_pair's_order": {"agree": 54, "disagree": 0, "too_close_to_tell": 1}, "mean_difference": 0.00818, "mean_absolute_difference_as_percent_of_the_mean_size": 3.0, "mean_absolute_difference_in_changes_between_members_as_percent_of_their_mean_size": 6.5}}}]}